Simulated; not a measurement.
{"formula": "CeAl4C4", "space_group": "I4/m", "property": "orbital make-up of the electronic states", "method": {"name": "r²SCAN, with Löwdin's projections of the states", "program": "our DFT code", "known_error": "In our tests on 61 crystals, our DFT code and VASP agreed within 0.05 eV on a centre and 1 point on a share nine times in ten, but another choice of orbitals often changes a share by 10 to 60% of itself, and typically moves a centre by 0.1 eV, or by 0.3 for an early metal's d and 0.7 for a metal's p."}, "notes": ["Our DFT code projects the states on free atoms' orbitals, made orthogonal by Löwdin's method, and our own script averages over energy, so counts and shares are approximate.", "A shell's centre is the mean energy of the middle 80% of its filled states, over all its element's atoms, and its marks are the means around their 10% and 90% points. Its count includes its share of the bonds, so a formally empty shell has one too.", "Energies are from the valence-band top, and states are counted down to −12 eV, or −17 for Ce 5d, Al 3p and C 2p. A shell may have gaps between its marks, so its centre is a mean and needn't be a level. Weight in a distant band can pull a mark far out, and the centre too.", "The shares of the highest filled and the lowest empty state are means over any states that are degenerate with them. Those within 0.3 eV can differ, since a flatter band nearby can outweigh that state.", "The rest of the states lies in shells that aren't named, such as most elements' outer s, or in no orbital, as between the atoms. Most metals' empty p shells aren't projected on, so their neighbours' counts and shares take in part of that weight.", "The d shell of Ce is wide enough to take in part of the neighbours' states, so its weight in the filled states can be too high.", "These states are calculated without spin–orbit coupling, which would split Ce 4f.", "The remaining notes are on the crystal's structure and ground state.", "r²SCAN leaves the 4f electron of trivalent Ce at the Fermi level, which can make an insulator a metal. A partly filled 4f shell has several states in r²SCAN, and a calculation can end in one that is up to 0.1 eV per atom above the lowest."], "structure": {"cell": {"a": 8.178, "c": 3.315}, "sites": [["Ce", "2a", 0, 0, 0], ["Al", "8h", 0.1807, 0.358, 0], ["C", "8h", 0.2479, 0.589, 0]], "relaxed_in": "r²SCAN", "starting_structure": "a guess, made by putting other elements into another crystal's structure, and relaxing or resizing it with learned potentials"}, "values": {"filled_shells": {"Ce 5d": {"electrons_per_atom": 1.9, "centre_eV": null, "lower_mark_eV": null, "upper_mark_eV": -0.8}, "Ce 4f": {"electrons_per_atom": 1.1, "centre_eV": -0.94, "lower_mark_eV": -3.0, "upper_mark_eV": -0.2}, "Al 3p": {"electrons_per_atom": 1.5, "centre_eV": null, "lower_mark_eV": null, "upper_mark_eV": -1.4}, "C 2p": {"electrons_per_atom": 3.7, "centre_eV": -2.48, "lower_mark_eV": -5.5, "upper_mark_eV": -0.6}}, "shares_within_0.3_eV_of_the_valence_band_top_percent": {"C 2p": 67, "Ce 4f": 23, "Ce 5d": 4, "Al 3p": 3, "the rest": 3}, "shares_within_0.3_eV_of_the_conduction_band_bottom_percent": {"Ce 4f": 89, "Ce 5d": 5, "C 2p": 3, "Al 3p": 2, "the rest": 1}, "shares_of_the_highest_filled_state_percent": {"C 2p": 57, "Ce 4f": 40, "the rest": 3}, "shares_of_the_lowest_empty_state_percent": {"Ce 5d": 50, "Ce 4f": 33, "Al 3p": 8, "C 2p": 5, "the rest": 5}}, "ground_state": {"method": "r²SCAN", "program": "our DFT code", "energy_above_hull_meV_per_atom": 20, "magnetic_order": "none"}, "notes_on_the_results": {"notes": ["Part of Ce 5d lies far down, among the s bands, which pull its lower mark down to −10.8 eV, and can pull its centre too, which comes out at −3.87 eV, so neither is given as a value.", "Part of Al 3p lies far down, among the s bands, which pull its lower mark down to −11.5 eV, and can pull its centre too, which comes out at −5.89 eV, so neither is given as a value.", "The remaining notes are on the crystal's structure and ground state.", "At its size, the gap in r²SCAN is typically 20 to 40% too narrow, by our tests, and can be under half the real one."]}, "run_times": {"this_property": ["Our DFT code, r²SCAN single point with density of states (9 atoms, 10×10×10 k-mesh, 18×18×18 k-mesh for the density of states): 34 s on 16 vCPUs (Intel Xeon)."]}}